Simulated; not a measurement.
{"material": "P4₁2₁2 TeO₂(101) on P2₁2₁2₁ Tl₂S₅(001)", "family": "junctions of semiconductors and insulators", "design": {"substrate": "Tl2S5", "film": "TeO2", "fit": 1}, "method": "Our DFT code. r²SCAN+rVV10 with PAW at 480 eV and a dipole correction, on two stoichiometric slabs that meet at one interface, in vacuum. A metal's slab is about 12 Å thick, and another's about 18 to 22 Å, or less in the densest crystals. The learned potential PET-MAD, with D3, thins the strained film, relaxes each slab's far face, and searches the placings of a few stored endings. It moves a magnetic metal, and some other magnets, only as a whole, and those thin as a usual metal does. For up to three pairs of endings, DFT then relaxes up to 6 Å on each side of the interface, with the rest of the film rigid, and the same atoms of each slab alone. The values are those of the pair with the highest work of separation less the cost of its two cuts, which is the potential's less what the bare slabs gain in DFT. Band edges are the unstrained bulk crystals' in HSE06, plus spin–orbit shifts from r²SCAN in VASP where an element is as heavy as Cu (in a magnet, only with Se, Br, Te or I). They are lined up by the atoms' potentials in each slab's middle, and followed to the interface along any field there. Where a metal's carriers enter r²SCAN's own bands, they are read just behind the relaxed atoms. The crystals were relaxed once beforehand in VASP's r²SCAN+rVV10, and PET-MAD ranked their faces.", "check_against_measurements": {"summary": "The valence offsets were compared with published measurements on 103 pairs, whatever face was measured, and the conduction offsets on 40, many of them derived from measured gaps. They were 0.91 and 0.93 eV off (root mean square). Half of the valence offsets were within 0.38 eV, but 19 missed by over 1 eV, and the worst by 3.9 eV. Sorted afterwards, those with a face that is said to be made neutral by a partly filled plane, or with a warning of a field, did no better than predicting no change, and those with a gap of over 6 eV were about 1.2 eV off. The work and the dipole are unchecked. About a fifth of the library was added after this comparison: most of its magnets, ordered alloys and semimetals, every crystal of over 24 atoms, and those with Pr, Nd or a noble gas.", "properties": {"valence offset": {"bar": "missed, with a mean error in a change of 0.92 eV, against a bar of 0.35 and 1.76 for predicting no change", "least_change_taken_as_resolved": "0.95 eV"}, "conduction offset": {"bar": "missed, with a mean error in a change of 0.70 eV, against a bar of 0.35 and 1.42 for predicting no change", "least_change_taken_as_resolved": "0.95 eV"}}}, "no_result": "The band edges of bulk Tl₂S₅ couldn't be calculated, so no DFT was run on the interface. The electrons did not reach self-consistency.", "run_times": ["r²SCAN+rVV10 potentials and edges of a bulk crystal in our DFT code, 2 runs (12 to 28 atoms): 5 to 10 s each on 16 vCPUs (AMD EPYC).", "HSE06 band edges of a bulk crystal in our DFT code (28 atoms): 12 s on 60 vCPUs (AMD EPYC).", "HSE06 band edges of a bulk crystal in our DFT code (12 atoms): 10 s on 16 vCPUs (AMD EPYC).", "structure search with the learned potential PET-MAD and D3 (204 atoms): 698 s on 16 vCPUs (AMD EPYC)."]}